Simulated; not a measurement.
{"material": "amorphous Ge₂₃S₆₇.₈Te₉.₂", "family": "chalcogenide glasses", "design": {"Ge": 23, "As": 0, "Sb": 0, "Si": 0, "Ga": 0, "chalcogens": {"S": 88, "Te": 12}}, "nominal_atomic_percent": {"Ge": 23, "S": 67.76, "Te": 9.24}, "method": "One small cell of this glass, which a learned potential quenched from the melt. r²SCAN-D3 in the DFT code relaxed the atoms without spin, in a cell whose volume the potential had set, and HSE06 was run on the result. A gap lies between a cell's highest filled and lowest empty levels at Γ. The gap without tail states leaves about four orbitals per hundred atoms out of each band. The formation energy is from the elements' crystals, with no correction. The quench is many orders of magnitude faster than any real melt's, and the glass has no hydrogen or pores, so a deposited film may be denser or lighter. This composition may crystallise or unmix when it is really melted. In tests r²SCAN-D3 lowered the potential's resting cells by 20 to 75 meV/atom, so the potential's structures are approximate.", "check_against_measurements": "None of these values has been checked against measurements.", "atoms_in_the_cell": {"Ge": 18, "S": 54, "Te": 8}, "shows_crystalline_order": false, "formation_energy_ev_per_atom": -0.161, "r2scan_gap_ev": 1.092, "r2scan_gap_without_tail_states_ev": 1.844, "hse06_gap_ev": 1.604, "hse06_gap_without_tail_states_ev": 2.447, "relaxation": {"converged": true, "steps": 17, "energy_change_ev": -1.874, "largest_force_left_ev_per_angstrom": 0.044}, "structure_from_the_learned_potential": {"cubic_cell_side_angstrom": 13.497, "positions_angstrom": {"Ge": [[9.074, 7.767, 6.826], [13.371, 12.268, 12.891], [8.73, 5.787, 3.855], [5.079, 1.6, 8.621], [0.827, 9.068, 12.309], [2.832, 6.961, 3.709], [11.148, 9.845, 0.562], [6.076, 13.344, 6.393], [2.149, 3.807, 2.546], [9.343, 9.308, 3.575], [5.257, 4.594, 2.97], [7.64, 13.043, 11.395], [1.604, 0.858, 8.861], [8.426, 8.357, 10.031], [13.363, 2.236, 0.552], [0.39, 11.226, 9.716], [8.451, 12.939, 3.866], [11.321, 4.151, 12.938]], "S": [[4.527, 9.084, 11.676], [1.546, 5.819, 6.652], [0.05, 4.314, 13.197], [1.125, 9.158, 10.099], [12.198, 8.485, 12.639], [7.378, 10.273, 9.522], [3.34, 6.536, 5.879], [5.836, 2.07, 6.547], [11.161, 2.027, 0.182], [10.356, 0.587, 3.605], [1.202, 0.398, 6.723], [11.274, 8.821, 2.566], [6.795, 0.655, 2.927], [12.941, 10.952, 7.696], [13.269, 1.714, 9.886], [8.304, 11.054, 2.659], [1.555, 10.878, 13.349], [6.856, 7.467, 7.283], [1.041, 0.704, 12.92], [8.643, 13.05, 13.39], [4.883, 12.273, 4.849], [1.121, 5.759, 2.92], [2.386, 9.092, 3.226], [8.217, 12.789, 6.105], [3.136, 3.766, 0.5], [7.847, 7.695, 3.125], [9.862, 5.958, 5.786], [11.826, 11.957, 0.988], [0.566, 2.223, 2.679], [5.475, 12.436, 11.632], [5.301, 12.886, 8.465], [12.682, 3.047, 8.43], [5.257, 12.026, 0.138], [9.633, 9.655, 5.763], [2.224, 12.501, 9.929], [6.202, 2.484, 10.369], [10.4, 4.875, 2.608], [8.82, 8.036, 12.232], [10.539, 4.51, 10.9], [3.7, 3.443, 4.091], [5.169, 3.596, 0.932], [3.085, 2.513, 9.016], [8.811, 11.66, 10.052], [8.0, 1.499, 10.308], [12.21, 11.892, 11.022], [3.651, 7.263, 11.859], [2.073, 7.389, 13.17], [10.024, 5.534, 0.693], [4.739, 6.731, 2.571], [9.046, 9.87, 13.134], [6.943, 6.839, 9.261], [10.217, 8.046, 8.748], [7.12, 4.243, 4.166], [1.617, 6.069, 8.606]], "Te": [[7.773, 1.537, 0.924], [2.944, 9.885, 7.213], [11.913, 12.362, 4.277], [5.258, 10.04, 5.72], [1.078, 9.777, 5.126], [5.188, 9.642, 0.429], [12.608, 5.119, 9.632], [12.407, 13.186, 6.991]]}}, "structure_relaxed_by_dft": {"cubic_cell_side_angstrom": 13.497, "positions_angstrom": {"Ge": [[9.205, 7.664, 6.884], [13.404, 12.258, 12.998], [8.838, 5.753, 3.921], [4.974, 1.579, 8.637], [0.811, 8.992, 12.283], [2.739, 6.917, 3.72], [11.186, 9.676, 0.627], [6.047, 13.48, 6.408], [2.146, 3.796, 2.535], [9.44, 9.232, 3.697], [5.27, 4.641, 2.807], [7.54, 13.295, 11.535], [1.376, 0.868, 8.848], [8.481, 8.491, 10.078], [13.403, 2.251, 0.546], [0.183, 11.201, 9.785], [8.449, 12.888, 3.98], [11.295, 4.1, 12.913]], "S": [[4.458, 9.154, 11.344], [2.501, 5.049, 6.761], [0.08, 4.258, 13.14], [0.867, 9.111, 10.039], [12.344, 8.213, 12.922], [7.436, 10.438, 9.648], [3.466, 6.616, 5.833], [5.925, 2.193, 6.709], [11.26, 1.951, 0.226], [10.407, 0.481, 3.694], [0.978, 0.424, 6.646], [11.34, 8.737, 2.656], [6.824, 0.511, 2.911], [12.635, 10.873, 7.812], [12.995, 1.712, 9.714], [8.377, 10.967, 2.792], [1.605, 10.843, 13.197], [6.993, 7.774, 7.318], [1.101, 0.622, 13.038], [8.719, 13.188, 13.408], [4.713, 12.725, 4.801], [1.041, 5.661, 3.071], [2.114, 9.038, 3.245], [8.101, 12.618, 6.173], [3.119, 4.11, 0.496], [7.851, 7.682, 3.412], [9.783, 5.704, 5.968], [11.842, 11.829, 1.057], [0.611, 2.192, 2.681], [5.355, 12.759, 11.774], [5.265, 12.875, 8.425], [12.585, 3.19, 8.302], [5.194, 11.864, 0.105], [9.98, 9.479, 5.824], [2.001, 12.484, 9.859], [5.786, 2.484, 10.511], [10.65, 5.147, 2.779], [9.005, 7.933, 12.208], [10.477, 4.636, 11.045], [3.783, 3.428, 3.989], [5.093, 3.588, 0.822], [2.915, 2.431, 8.92], [8.714, 11.987, 10.06], [7.734, 1.862, 10.61], [12.126, 11.913, 11.183], [3.633, 7.321, 11.509], [2.154, 7.349, 12.945], [10.042, 5.414, 0.804], [4.643, 6.757, 2.517], [9.062, 9.709, 13.271], [6.969, 7.034, 9.244], [10.276, 8.011, 8.81], [7.244, 4.146, 3.755], [1.831, 5.7, 8.584]], "Te": [[8.127, 1.623, 1.23], [2.764, 10.208, 7.007], [12.078, 12.29, 4.175], [4.874, 10.382, 5.427], [0.732, 9.49, 5.128], [5.882, 9.581, 13.282], [12.923, 5.378, 9.181], [12.259, 13.096, 6.896]]}}, "run_times": ["a learned potential's quench at 0.5 K/ps in LAMMPS, 4 melts to a run, 4 runs (400 atoms): 7,687 to 7,857 s each on 4 vCPUs (AMD EPYC).", "a learned potential's quench of 6 small cells in LAMMPS (78 atoms): 297 s on 4 vCPUs (AMD EPYC).", "r²SCAN-D3 relaxation, 6 runs (78 to 80 atoms): 158 to 289 s each on 16 vCPUs (AMD EPYC, Intel Xeon).", "r²SCAN-D3 single point, 6 runs (78 to 80 atoms): 12 to 16 s each on 16 vCPUs (AMD EPYC).", "HSE06 single point, 6 runs (78 to 80 atoms): 19 to 30 s each on 16 vCPUs (AMD EPYC, Intel Xeon)."]}